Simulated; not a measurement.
{"formula": "Y7CoCl12", "space_group": "R-3", "property": "magnetic ground state among collinear orders", "method": {"name": "r²SCAN+rVV10", "program": "dft", "known_error": "On insulators without a U in our tests, it told rightly whether a magnet has a net moment or is an antiferromagnet in 124 of 135, missed measured ordered moments by 0.4 μB on average, and gave an order to 9 of 22 that really have none. Its competing phases and elements may have used any of our builds. Put on one zero, their energies agreed within 0.13 meV per atom in nine of ten, but about one magnetic run in fifty ended in another state."}, "caution": "Some of these results are doubtful; see the notes after them.", "values": {"magnetic_order": "none", "kind_of_order_is_decided_in_this_method": true, "net_moment_μB_per_formula_unit": 0.0}, "structure": {"cell": {"a": 13.854, "c": 9.792}, "sites": [["Y", "3a", 0, 0, 0], ["Y", "18f", 0.0417, 0.1681, 0.3529], ["Co", "3b", 0, 0, 0.5], ["Cl", "18f", 0.0185, 0.5845, 0.1577], ["Cl", "18f", 0.045, 0.1725, 0.8409]], "relaxed_in": "r²SCAN+rVV10", "starting_structure": "a guess, made by putting other elements into another crystal's structure, and relaxing or resizing it with learned potentials"}, "ground_state": {"method": "r²SCAN+rVV10", "program": "dft", "energy_above_hull_meV_per_atom": 8}, "notes_on_the_results": {"notes": ["No lower state came from starting with parallel or opposed spins.", "In r²SCAN+rVV10, a gap as narrow as this crystal's is often half the real one, or less."]}}